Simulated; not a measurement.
{"material": "P6₃/mmc Ti₂AlC(0001) on C2/c SrAl₄O₇(100)", "family": "metals on semiconductors and insulators", "design": {"substrate": "SrAl4O7", "film": "Ti2AlC", "fit": 1}, "method": "One abrupt interface between two stoichiometric slabs in vacuum, at 0 K, with the film strained to the substrate. Indices are on the axes of each space group's standard setting. Each crystal was relaxed beforehand in r²SCAN+rVV10 in VASP. The learned potential PET-MAD ranked its faces and endings, and with D3 chose the arrangement, and but for magnetic metals and some other magnets set the film's thinning and inner displacements and each slab's far face, which DFT holds as they are. r²SCAN+rVV10 in our DFT code (PAW, 480 eV, dipole correction) relaxed up to 6 Å on each side of the interface, and the same atoms of each slab alone, for up to three pairs of endings. The values are those of the pair with the highest work of separation less the cost of its two cuts, which is the potential's less what the bare slabs gain in DFT. Band edges are those of the unstrained bulk crystals in HSE06, plus any spin–orbit shift from r²SCAN in VASP, lined up by the atoms' potentials in each slab's middle, and followed to the interface along any field there.", "check_against_measurements": {"summary": "The barriers were compared with published measurements on 249 pairs, whatever face was measured and with a pair's two barriers related by its measured gap, and were 0.45 eV off for electrons and 0.53 for holes (root mean square), with the largest misses on wide gaps. Their differences between two substrates under one metal beat predicting none, though for electrons only narrowly without the gaps of over 5 eV, but those between two metals on one substrate didn't: they were 0.44 eV off against 0.38, though 70% of those measured at 0.2 eV or more had the right sign. The works were compared with those of 62 pairs, mostly from liquid drops on ceramics or glass and then raised by 28% (the median by which the solid metals' calculated surface energies exceed their liquids' measured surface tensions), and were 0.76 J/m² too high on average, most of all on nitrides, SiC and diamond, and their differences were worse than predicting none (1.04 against 0.54 J/m²). The dipole is unchecked. Where two metals' barriers were calculated to differ by 0.65 eV or more, the measured difference was typically a third of that, so a ranking of metals is the calculation's, and may not hold in real contacts. The 25 electron barriers that were calculated at 0.6 eV or less, with 1.5 eV or more for holes, were 0.5 eV too low on average. About a fifth of the library was added after this comparison: most of its magnets, ordered alloys and semimetals, every crystal of over 24 atoms, and those with Pr, Nd or a noble gas. Eleven electron barriers with those metals, seven of them Cr's, were then 0.77 eV off, or 0.43 without Cr on BN, which was 2.2 eV too low. Three more were stopped unfinished.", "properties": {"electron barrier": {"bar": "missed, with an error in a change of substrate of 0.63 eV, against a bar of 0.40 and 1.31 for predicting no change", "least_change_taken_as_resolved": "0.65 eV"}, "hole barrier": {"bar": "missed, with an error in a change of substrate of 0.80 eV, against a bar of 0.40 and 1.71 for predicting no change", "least_change_taken_as_resolved": "0.8 eV"}}, "failed": {"a barrier's change between two metals on one substrate": "an error of 0.44 eV, against a bar of 0.40 and 0.38 for predicting no change", "work of separation": "an error in a change of 1.04 J/m², against a bar of 0.45 and 0.54 for predicting no change"}}, "known_limit": "Against measurements of liquid metals on crystals with a gap, this method's works of separation did worse than predicting no change. They are those of ideal, clean faces, and can be many times the measured ones, above all on diamond, SiC and nitrides.", "warnings": ["Nothing tests how far the two crystals would react in time, or whether this interface could be grown. Other faces, endings or oxygen contents can give very different values."], "caution": "Some of these results are doubtful; see the notes after them.", "substrate": {"formula": "SrAl4O7", "space_group": "C2/c", "lattice_lengths_A": [13.008, 9.011, 5.534], "face": "(100)", "cells_in_the_ending": 1, "outer_planes_before_relaxing": "SrO, Al₂O₄ at 1.5 Å, Al₂O₂ at 2.2 Å (the cut goes through a plane of Sr₂O₂, and leaves it partly filled, with SrO)", "on_the_relaxed_bare_face": "each element's outermost atom lies at a depth of 0.0 Å for O, 0.3 Å for Sr and 1.1 Å for Al", "hse06_gap_eV": 5.59, "r2scan_rvv10_gap_without_spin_orbit_coupling_eV": 4.42, "spin_orbit_coupling_included": true, "bare_ionisation_energy_eV": 6.31, "bare_electron_affinity_eV": 0.72}, "film": {"formula": "Ti2AlC", "space_group": "P6_3/mmc", "lattice_lengths_A": [3.052, 3.052, 13.682], "face": "(0001)", "cells_in_the_ending": 1, "outer_planes_before_relaxing": "Ti, C at 1.1 Å, Ti at 2.3 Å", "on_the_relaxed_bare_face": "each element's outermost atom lies at a depth of 0.0 Å for Ti, 1.1 Å for C and 4.5 Å for Al", "note": "The lattice lengths are the unstrained crystal's, and the bare levels the strained film's.", "bare_work_function_eV": 4.8}, "fit": "6 cells of Ti₂AlC(0001) on 1 of SrAl₄O₇(100), with [1-100] along [001], in 49.9 Å² and 120 atoms; the film is strained by +4.7% and −1.6% in the plane and −0.7% along its normal", "values": {"electron_barrier_eV": 0.44, "hole_barrier_eV": 5.15, "work_of_separation_J_per_m2": 2.02, "shortest_distance_across_A": 2.13, "interface_dipole_eV": 3.64}, "standard_errors": {}, "definitions": {"electron_barrier_eV": "The substrate's conduction edge less the Fermi level.", "hole_barrier_eV": "The Fermi level less the substrate's valence edge.", "work_of_separation_J_per_m2": "The energy to part the interface into two relaxed slabs, with the film still strained.", "shortest_distance_across_A": "The shortest distance between an atom of the substrate and one of the film.", "interface_dipole_eV": "How far joining raises the film's levels against the substrate's, from where a common vacuum level puts them."}, "search": ["the learned potential PET-MAD, with D3's dispersion, relaxed 32 placings of 2 pairs of endings, and has a work of separation of 2.47 J/m² for this one", "SrAl₄O₇ ends, before relaxing and in one cell of its face, in SrO, Al₂O₄ at 1.5 Å, Al₂O₂ at 2.2 Å (the cut goes through a plane of Sr₂O₂, and leaves it partly filled, with SrO)", "Ti₂AlC ends, before relaxing and in one cell of its face, in Ti, C at 1.1 Å, Ti at 2.3 Å"], "other_endings": ["in the same DFT with Ti₂AlC ending in Al, Ti at 2.3 Å, which ranks 1.07 J/m² behind: electron barrier 0.97 eV, hole barrier 4.62 eV, dipole +2.62 eV and work of separation 0.94 J/m², with a bare work function of 4.31 eV for Ti₂AlC and Al–O nearest across (its joined cell's furthest atom, of Sr, moved 1.70 Å; less sure, for a rearranged joined cell)"], "bonding": "shortest distance across 2.13 Å (Ti–O, the film's atom first); contacts within 1.17 times their covalent radii and 0.7 Å of both atoms' shortest: Ti–O 12.0 per nm² at 2.13–2.56 Å, Ti–Al 4.0 per nm² at 2.81–2.82 Å", "structure": {"cell_A": [[5.534, 0.0, 0.0], [0.0, 9.011, 0.0], [0.0, 0.0, 44.8]], "symbols": "Sr O O O Al Al O O Al Al O O O O Al Al O O Al Al O O Sr Sr O O O O Al Al O O Al Al O O O O Al Al O O Al Al O O Sr Sr O O O O Al Al O O Al Al O O O O Al Al O O Al Al O O Sr O Al Ti C Ti Al Ti C Ti Al Ti C Ti Al Ti C Ti Al Ti C Ti Al Ti C Ti Al Ti C Ti Al Ti C Ti Al Ti C Ti Al Ti C Ti Al Ti C Ti Al Ti C Ti", "substrate_atoms": 72, "positions_from_the_learned_potential_A": [[4.38, 6.59, 7.48], [3.36, 8.81, 7.19], [0.37, 4.99, 8.31], [3.28, 4.5, 8.15], [2.05, 8.6, 8.45], [4.4, 0.75, 8.29], [2.35, 6.95, 8.8], [5.16, 2.24, 8.16], [1.94, 5.26, 8.94], [4.73, 3.77, 8.77], [0.23, 8.62, 8.91], [2.95, 0.81, 9.37], [1.82, 4.8, 10.65], [4.58, 3.91, 10.61], [0.21, 8.2, 10.79], [2.98, 0.79, 11.1], [5.22, 6.61, 11.27], [2.55, 2.28, 11.81], [0.23, 4.98, 11.46], [3.04, 3.9, 11.54], [1.74, 8.63, 11.51], [4.57, 0.25, 11.54], [0.55, 1.71, 13.03], [3.32, 7.3, 13.03], [0.55, 4.28, 13.03], [3.32, 4.73, 13.03], [2.1, 0.35, 14.52], [4.87, 8.66, 14.52], [3.67, 3.97, 14.55], [0.91, 5.04, 14.55], [4.22, 2.34, 14.6], [1.45, 6.68, 14.6], [3.67, 0.78, 15.14], [0.91, 8.23, 15.14], [2.08, 4.0, 15.41], [4.85, 5.01, 15.41], [3.58, 0.5, 16.9], [0.81, 8.51, 16.9], [1.99, 3.72, 17.18], [4.76, 5.29, 17.18], [1.45, 2.17, 17.72], [4.22, 6.84, 17.72], [1.99, 0.54, 17.76], [4.76, 8.47, 17.76], [3.56, 4.16, 17.8], [0.8, 4.86, 17.8], [2.35, 6.22, 19.28], [5.12, 2.79, 19.28], [2.35, 8.78, 19.28], [5.12, 0.23, 19.28], [3.9, 4.87, 20.68], [1.17, 4.18, 20.68], [5.51, 8.52, 20.8], [2.75, 0.57, 20.79], [0.48, 6.86, 21.0], [3.23, 2.21, 20.84], [5.45, 5.22, 21.3], [2.72, 3.76, 21.37], [4.0, 8.71, 21.76], [1.22, 0.4, 21.79], [5.49, 4.92, 23.05], [2.68, 4.14, 23.1], [3.95, 8.51, 23.55], [1.11, 0.95, 23.52], [3.62, 6.82, 23.74], [0.38, 2.41, 23.95], [3.97, 5.06, 24.1], [1.16, 3.96, 24.14], [0.0, 8.76, 24.22], [2.69, 0.53, 24.16], [1.29, 6.92, 23.4], [1.86, 5.38, 25.14], [1.88, 2.42, 37.61], [2.84, 3.93, 35.39], [3.77, 2.42, 34.24], [1.93, 2.43, 33.11], [2.87, 3.93, 30.87], [1.93, 2.4, 28.61], [3.78, 2.42, 27.44], [2.81, 3.99, 26.48], [1.88, 5.43, 37.61], [2.84, 6.93, 35.39], [3.77, 5.43, 34.24], [1.93, 5.43, 33.11], [2.87, 6.93, 30.87], [1.91, 5.44, 28.71], [3.76, 5.43, 27.6], [2.83, 6.8, 26.4], [4.65, 3.93, 37.61], [0.08, 5.43, 35.39], [1.0, 3.93, 34.24], [4.69, 3.93, 33.11], [0.1, 5.43, 30.87], [4.68, 3.9, 28.66], [0.98, 3.92, 27.59], [0.13, 5.38, 26.46], [1.88, 8.43, 37.61], [2.84, 0.92, 35.39], [3.77, 8.43, 34.24], [1.93, 8.43, 33.11], [2.87, 0.92, 30.87], [1.95, 8.45, 28.59], [3.77, 8.44, 27.38], [2.82, 0.95, 26.31], [4.65, 6.93, 37.61], [0.08, 8.43, 35.39], [1.0, 6.93, 34.24], [4.69, 6.93, 33.11], [0.1, 8.43, 30.87], [4.69, 6.96, 28.64], [1.02, 6.94, 27.52], [0.07, 8.41, 26.37], [4.65, 0.92, 37.61], [0.08, 2.43, 35.39], [1.0, 0.92, 34.24], [4.69, 0.92, 33.11], [0.1, 2.43, 30.87], [4.7, 0.93, 28.57], [1.01, 0.93, 27.37], [0.07, 2.51, 26.29]], "relaxed_positions_A": [[4.38, 6.59, 7.48], [3.36, 8.81, 7.19], [0.37, 4.99, 8.31], [3.28, 4.5, 8.15], [2.05, 8.6, 8.45], [4.4, 0.75, 8.29], [2.35, 6.95, 8.8], [5.16, 2.24, 8.16], [1.94, 5.26, 8.94], [4.73, 3.77, 8.77], [0.23, 8.62, 8.91], [2.95, 0.81, 9.37], [1.82, 4.8, 10.65], [4.58, 3.91, 10.61], [0.21, 8.2, 10.79], [2.98, 0.79, 11.1], [5.22, 6.61, 11.27], [2.55, 2.28, 11.81], [0.23, 4.98, 11.46], [3.04, 3.9, 11.54], [1.74, 8.63, 11.51], [4.57, 0.25, 11.54], [0.55, 1.71, 13.03], [3.32, 7.3, 13.03], [0.55, 4.28, 13.03], [3.32, 4.73, 13.03], [2.1, 0.35, 14.52], [4.87, 8.66, 14.52], [3.67, 3.97, 14.55], [0.91, 5.04, 14.55], [4.22, 2.34, 14.6], [1.45, 6.68, 14.6], [3.67, 0.78, 15.14], [0.91, 8.23, 15.14], [2.08, 4.0, 15.41], [4.85, 5.01, 15.41], [3.58, 0.5, 16.9], [0.81, 8.51, 16.9], [1.99, 3.72, 17.18], [4.76, 5.29, 17.18], [1.45, 2.17, 17.72], [4.22, 6.84, 17.72], [1.99, 0.54, 17.76], [4.76, 8.47, 17.76], [3.56, 4.16, 17.8], [0.8, 4.86, 17.8], [2.35, 6.22, 19.28], [5.12, 2.79, 19.28], [2.35, 8.78, 19.28], [5.12, 0.23, 19.28], [3.92, 4.85, 20.64], [1.17, 4.22, 20.64], [5.53, 8.53, 20.81], [2.76, 0.58, 20.79], [0.47, 6.86, 20.98], [3.17, 2.23, 20.73], [5.46, 5.22, 21.32], [2.71, 3.78, 21.35], [4.03, 8.8, 21.75], [1.25, 0.37, 21.79], [5.51, 4.92, 23.07], [2.69, 4.14, 23.07], [3.91, 8.47, 23.51], [1.07, 0.94, 23.53], [3.59, 6.78, 23.5], [0.34, 2.42, 23.79], [3.97, 5.1, 24.09], [1.2, 3.9, 24.15], [-0.09, 8.81, 24.27], [2.59, 0.35, 24.24], [1.23, 6.92, 23.48], [1.86, 5.37, 25.15], [1.89, 2.4, 37.64], [2.85, 3.9, 35.42], [3.77, 2.4, 34.27], [1.93, 2.4, 33.13], [2.87, 3.9, 30.9], [1.91, 2.37, 28.64], [3.76, 2.39, 27.44], [2.78, 3.96, 26.48], [1.89, 5.4, 37.64], [2.85, 6.91, 35.42], [3.77, 5.4, 34.27], [1.93, 5.4, 33.13], [2.87, 6.91, 30.9], [1.88, 5.41, 28.74], [3.73, 5.4, 27.61], [2.85, 6.76, 26.43], [4.65, 3.9, 37.64], [0.08, 5.4, 35.42], [1.01, 3.9, 34.27], [4.7, 3.9, 33.13], [0.11, 5.41, 30.9], [4.65, 3.88, 28.68], [0.97, 3.9, 27.6], [0.1, 5.38, 26.47], [1.89, 8.41, 37.64], [2.85, 0.9, 35.42], [3.77, 8.41, 34.27], [1.93, 8.41, 33.13], [2.87, 0.9, 30.9], [1.92, 8.43, 28.59], [3.74, 8.42, 27.37], [2.77, 0.96, 26.31], [4.65, 6.9, 37.64], [0.08, 8.41, 35.42], [1.01, 6.91, 34.27], [4.7, 6.91, 33.13], [0.11, 8.41, 30.9], [4.67, 6.93, 28.67], [1.0, 6.91, 27.53], [0.02, 8.34, 26.37], [4.65, 0.9, 37.64], [0.08, 2.4, 35.42], [1.01, 0.9, 34.27], [4.7, 0.9, 33.13], [0.11, 2.4, 30.9], [4.68, 0.9, 28.57], [0.97, 0.91, 27.37], [0.08, 2.5, 26.33]], "largest_force_eV_per_A": 0.057}, "notes_on_the_results": {"warnings": ["The slab of SrAl₄O₇ carries a field, by which its levels are put 0.30 eV lower at the interface than in its middle. The values are less sure for that.", "SrAl₄O₇'s bare levels, and so the dipole, are those of its partly filled plane, and may be far from a real surface's. So may the line-up, where the crystals hardly bond.", "The joined cell has rearranged, moving an atom of Sr in SrAl₄O₇ by 2.1 Å, and another search could end elsewhere."]}, "run_times": ["structure search with the learned potential PET-MAD and D3 (120 atoms): 255 s on 16 vCPUs (Intel Xeon).", "r²SCAN+rVV10 potentials and edges of a bulk crystal in our DFT code (24 atoms): 6 s on 16 vCPUs (AMD EPYC).", "HSE06 band edges of a bulk crystal in our DFT code (24 atoms): 15 s on 16 vCPUs (AMD EPYC).", "r²SCAN+rVV10 relaxation of a slab in our DFT code, 5 runs (48 to 120 atoms): 41 to 489 s each on 16 vCPUs (AMD EPYC).", "r²SCAN+rVV10 single point of a slab in our DFT code, 5 runs (48 to 120 atoms): 15 to 225 s each on 16 vCPUs (AMD EPYC, Intel Xeon)."]}